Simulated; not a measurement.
{"series": "Wet etching by OH⁻, with 3 further water molecules: Ge–H, with OH or SiH₃ on the centre", "what_changes": "the number of SiH₃ groups on the centre", "about": "These values are gathered from the members' own records, and the series may have further members that aren't given here. A pair of members is compared in the methods that have both. The methods disagree on it if two put it in opposite orders, each by more than any stated margin, and it's otherwise too close to tell if one is within that margin. Signs are counted likewise. A percentage is null where the mean size is within the margin. Agreement between methods doesn't show that they're right.", "quantities": [{"quantity": "the free-energy barrier at 25 °C, in kJ/mol, as the largest rise from the separate reactants, their complex or an intermediate", "methods_and_checks": ["Each cluster is a free molecule, whose name gives the bond that breaks after a dash, or as atoms 1 and 2 of its SMILES, and one step's rate isn't a film's etch rate. The functionals' values are def2-TZVPD single points by PySCF 2.15.1, in SMD water unless another continuum is named, on B3LYP-D4's structures, which a learned potential proposed, and with B3LYP-D4's vibrations. Any CCSD(T) is Psi4 1.11's DLPNO, with MP2's correction to the basis limit and ωB97M-V's solvation. The separate reactants are the cluster alone, and the etchant with its waters, each at 1 mol/L but for water, which is pure. Every method's barrier is along the path whose top is the lowest found by ωB97M-V, though it may start from a minimum beside that path, and every method's highest free energy is on that same path, which needn't be the lowest by the other methods. These calculations missed their check against measurements. ωB97M-V's barriers are 13 kJ/mol (17%) off on average for molecules in water, and order 49 of 53 clearly different pairs rightly, but its differences are about as far off as the measured ones are large. Against films' etch rates it's 27 kJ/mol (30%) off for Si, Ge and their compounds, and 44 (54%) too low for metals' oxides. It orders only 24 of 35 clear pairs of films rightly, and wrongly makes nitride faster than silica in dilute HF, and Ge slower than Si in H₂O₂.", "Water's own path also runs in such a bath, so a barrier above water's doesn't mean that this etchant slows the step."], "members": [{"member": "Ge(OH)₃–H", "note": "Associative.", "ωB97M-V": 93.1, "PBE0-D3(BJ)": 86.8, "r²SCAN-D4": 80.6, "LC-ωPBE-D3(BJ)": 100.8, "CCSD(T)": 104.0, "ωB97M-V in C-PCM": 85.0}, {"member": "Ge(SiH₃)(OH)₂–H", "note": "Associative.", "ωB97M-V": 86.9, "PBE0-D3(BJ)": 83.7, "r²SCAN-D4": 75.3, "LC-ωPBE-D3(BJ)": 96.1, "CCSD(T)": 98.3, "ωB97M-V in C-PCM": 77.7}, {"member": "Ge(SiH₃)₂(OH)–H", "note": "Associative. Its record lists a doubt.", "ωB97M-V": 97.1, "PBE0-D3(BJ)": 100.9, "r²SCAN-D4": 93.9, "LC-ωPBE-D3(BJ)": 107.3, "ωB97M-V in C-PCM": 90.2}, {"member": "Ge(SiH₃)₃–H", "note": "Direct.", "ωB97M-V": 125.5, "PBE0-D3(BJ)": 119.3, "r²SCAN-D4": 113.0, "LC-ωPBE-D3(BJ)": 130.2, "ωB97M-V in C-PCM": 128.5}], "agreement": {"margin": 4.0, "all methods": {"on_each_member's_sign": {"agree": 4, "disagree": 0}, "on_each_pair's_order": {"agree": 4, "disagree": 0, "too_close_to_tell": 2}}, "PBE0-D3(BJ) against ωB97M-V": {"on_each_member's_sign": {"agree": 4, "disagree": 0}, "on_each_pair's_order": {"agree": 4, "disagree": 0, "too_close_to_tell": 2}, "mean_difference": -2.97, "mean_absolute_difference_as_percent_of_the_mean_size": 4.8, "mean_absolute_difference_in_changes_between_members_as_percent_of_their_mean_size": 27.8}, "r²SCAN-D4 against ωB97M-V": {"on_each_member's_sign": {"agree": 4, "disagree": 0}, "on_each_pair's_order": {"agree": 5, "disagree": 0, "too_close_to_tell": 1}, "mean_difference": -9.95, "mean_absolute_difference_as_percent_of_the_mean_size": 9.9, "mean_absolute_difference_in_changes_between_members_as_percent_of_their_mean_size": 24.0}, "LC-ωPBE-D3(BJ) against ωB97M-V": {"on_each_member's_sign": {"agree": 4, "disagree": 0}, "on_each_pair's_order": {"agree": 5, "disagree": 0, "too_close_to_tell": 1}, "mean_difference": 7.95, "mean_absolute_difference_as_percent_of_the_mean_size": 7.9, "mean_absolute_difference_in_changes_between_members_as_percent_of_their_mean_size": 15.0}, "ωB97M-V in C-PCM against ωB97M-V": {"on_each_member's_sign": {"agree": 4, "disagree": 0}, "on_each_pair's_order": {"agree": 5, "disagree": 0, "too_close_to_tell": 1}, "mean_difference": -5.3, "mean_absolute_difference_as_percent_of_the_mean_size": 6.8, "mean_absolute_difference_in_changes_between_members_as_percent_of_their_mean_size": 31.6}, "CCSD(T) against ωB97M-V": {"on_each_member's_sign": {"agree": 2, "disagree": 0}, "on_each_pair's_order": {"agree": 1, "disagree": 0}, "mean_difference": 11.1, "mean_absolute_difference_as_percent_of_the_mean_size": 12.4, "mean_absolute_difference_in_changes_between_members_as_percent_of_their_mean_size": 8.1}}}, {"quantity": "the path's highest free energy above the separate reactants at 25 °C, in kJ/mol", "methods_and_checks": ["Each cluster is a free molecule, whose name gives the bond that breaks after a dash, or as atoms 1 and 2 of its SMILES, and one step's rate isn't a film's etch rate. The functionals' values are def2-TZVPD single points by PySCF 2.15.1, in SMD water unless another continuum is named, on B3LYP-D4's structures, which a learned potential proposed, and with B3LYP-D4's vibrations. Any CCSD(T) is Psi4 1.11's DLPNO, with MP2's correction to the basis limit and ωB97M-V's solvation. The separate reactants are the cluster alone, and the etchant with its waters, each at 1 mol/L but for water, which is pure. Every method's barrier is along the path whose top is the lowest found by ωB97M-V, though it may start from a minimum beside that path, and every method's highest free energy is on that same path, which needn't be the lowest by the other methods. These calculations missed their check against measurements. ωB97M-V's barriers are 13 kJ/mol (17%) off on average for molecules in water, and order 49 of 53 clearly different pairs rightly, but its differences are about as far off as the measured ones are large. Against films' etch rates it's 27 kJ/mol (30%) off for Si, Ge and their compounds, and 44 (54%) too low for metals' oxides. It orders only 24 of 35 clear pairs of films rightly, and wrongly makes nitride faster than silica in dilute HF, and Ge slower than Si in H₂O₂.", "Water's own path also runs in such a bath, so a barrier above water's doesn't mean that this etchant slows the step."], "members": [{"member": "Ge(OH)₃–H", "ωB97M-V": 93.1, "PBE0-D3(BJ)": 86.8, "r²SCAN-D4": 77.5, "LC-ωPBE-D3(BJ)": 100.8, "CCSD(T)": 104.0, "ωB97M-V in C-PCM": 82.2}, {"member": "Ge(SiH₃)(OH)₂–H", "ωB97M-V": 86.9, "PBE0-D3(BJ)": 83.7, "r²SCAN-D4": 75.3, "LC-ωPBE-D3(BJ)": 96.1, "CCSD(T)": 98.3, "ωB97M-V in C-PCM": 77.7}, {"member": "Ge(SiH₃)₂(OH)–H", "ωB97M-V": 97.1, "PBE0-D3(BJ)": 100.9, "r²SCAN-D4": 93.9, "LC-ωPBE-D3(BJ)": 107.3, "ωB97M-V in C-PCM": 90.2}, {"member": "Ge(SiH₃)₃–H", "ωB97M-V": 125.5, "PBE0-D3(BJ)": 119.3, "r²SCAN-D4": 113.0, "LC-ωPBE-D3(BJ)": 130.2, "ωB97M-V in C-PCM": 128.5}], "agreement": {"margin": 4.0, "all methods": {"on_each_member's_sign": {"agree": 4, "disagree": 0}, "on_each_pair's_order": {"agree": 4, "disagree": 0, "too_close_to_tell": 2}}, "PBE0-D3(BJ) against ωB97M-V": {"on_each_member's_sign": {"agree": 4, "disagree": 0}, "on_each_pair's_order": {"agree": 4, "disagree": 0, "too_close_to_tell": 2}, "mean_difference": -2.97, "mean_absolute_difference_as_percent_of_the_mean_size": 4.8, "mean_absolute_difference_in_changes_between_members_as_percent_of_their_mean_size": 27.8}, "r²SCAN-D4 against ωB97M-V": {"on_each_member's_sign": {"agree": 4, "disagree": 0}, "on_each_pair's_order": {"agree": 4, "disagree": 0, "too_close_to_tell": 2}, "mean_difference": -10.7, "mean_absolute_difference_as_percent_of_the_mean_size": 10.7, "mean_absolute_difference_in_changes_between_members_as_percent_of_their_mean_size": 31.8}, "LC-ωPBE-D3(BJ) against ωB97M-V": {"on_each_member's_sign": {"agree": 4, "disagree": 0}, "on_each_pair's_order": {"agree": 5, "disagree": 0, "too_close_to_tell": 1}, "mean_difference": 7.95, "mean_absolute_difference_as_percent_of_the_mean_size": 7.9, "mean_absolute_difference_in_changes_between_members_as_percent_of_their_mean_size": 15.0}, "ωB97M-V in C-PCM against ωB97M-V": {"on_each_member's_sign": {"agree": 4, "disagree": 0}, "on_each_pair's_order": {"agree": 5, "disagree": 0, "too_close_to_tell": 1}, "mean_difference": -6.0, "mean_absolute_difference_as_percent_of_the_mean_size": 7.5, "mean_absolute_difference_in_changes_between_members_as_percent_of_their_mean_size": 36.7}, "CCSD(T) against ωB97M-V": {"on_each_member's_sign": {"agree": 2, "disagree": 0}, "on_each_pair's_order": {"agree": 1, "disagree": 0}, "mean_difference": 11.1, "mean_absolute_difference_as_percent_of_the_mean_size": 12.4, "mean_absolute_difference_in_changes_between_members_as_percent_of_their_mean_size": 8.1}}}]}